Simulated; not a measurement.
{"formula": "Mg5WRh6", "space_group": "Immm", "property": "plasma frequency and Fermi velocity", "method": {"name": "r²SCAN", "program": "The DFT code and BoltzTraP2 26.3.1", "known_error": "In our tests on 28 metals, its plasma frequencies missed the measured ones by 13% in the median and were mostly too high, most of all in the magnets Fe and FeSn, at 1.7 and 2.6 times the measured."}, "notes": ["BoltzTraP2 interpolated the bands from 454 irreducible k-points. The sums over the Fermi surface are at 300 K, without spin–orbit coupling. The plasma frequency is Drude's, unscreened. All electrons are taken to have one mean free path λ, which isn't calculated. Correlations that make electrons heavier are left out."], "values": {"plasma_frequency_eV": 3.99, "rms_fermi_velocity_1e5_m_per_s": 5.2, "resistivity_times_mean_free_path_1e-16_ohm_m2": 16.8, "lowest_plasma_frequency_eV": 3.36, "highest_plasma_frequency_eV": 4.39, "resistivity_times_mean_free_path_along_best_axis_1e-16_ohm_m2": 13.7, "resistivity_times_mean_free_path_along_worst_axis_1e-16_ohm_m2": 21.2}, "structure": {"cell": {"a": 4.375, "b": 6.196, "c": 13.064}, "sites": [["Mg", "2a", 0, 0, 0], ["Mg", "4i", 0, 0, 0.3283], ["Mg", "4j", 0.5, 0, 0.1665], ["W", "2d", 0.5, 0, 0.5], ["Rh", "4h", 0, 0.2375, 0.5], ["Rh", "8l", 0, 0.2575, 0.1604]], "relaxed_in": "r²SCAN", "starting_structure": "a guess, made by putting other elements into another crystal's structure, and relaxing or resizing it with learned potentials"}, "ground_state": {"method": "r²SCAN", "program": "dft", "energy_above_hull_meV_per_atom": 0, "magnetic_order": "none"}, "notes_on_the_results": {"notes": ["The plasma frequency is 4.39 eV along a, 4.14 along b and 3.36 along c, with a root mean square of 3.99. On their own k-mesh, these sums have 0.33 states per eV and atom at the Fermi level.", "The resistivity times λ is 13.7 × 10⁻¹⁶ Ω m² along a, 17.2 along b and 21.2 along c, with a harmonic mean of 16.8."]}, "run_times": {"this_property": ["r²SCAN single point with band energies, 5 runs (12 atoms, 243 k-points): from 9 s (bands at 77 k-points) to 22 s (bands at 320 k-points) on 16 vCPUs (AMD EPYC), summing to 72 s.", "BoltzTraP2, band interpolation and Boltzmann transport, 3 runs (12 atoms): from 6 s (5 bands, 77 irreducible k-points) to 6 s (6 bands, 454 irreducible k-points) on 4 vCPUs, summing to 18 s.", "Together these used 20 vCPU-minutes."]}}